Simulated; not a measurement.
{"property": "local vibrational modes of a defect", "host": "silicon", "formula": "Si", "defect": "Bi on a site of Si paired with an interstitial Si", "symbol": "Bi_Si–Si_i", "charge": "-1", "space_group_of_the_host": "Fd-3m", "series": ["Local modes of an interstitial Si paired with another defect, in silicon", "Local modes of Bi_Si–Si_i in silicon, by charge", "Local modes of Bi_Si–Si_i(-1) across hosts"], "method": "Every value is calculated by DFT, and not measured, in the plane-wave PAW program VASP 6.6.1, and is in the meta-GGA r²SCAN unless it's under another method's name. The cell has 216 sites, on the lattice of r²SCAN in our DFT code, with one mean-value k-point, a cutoff of 500 eV and the PAW files Bi_d_GW and Si. Its charge has a uniform background, and its forces no correction for that. Each run began with a rough one in PBEsol, from neutral atoms, whose mismatch in charge can set off a BRMIX warning there. The form and spin that it starts from were the lowest at this charge in HSE06, in a search of many sites, shapes and spins in our DFT code, on an earlier build, in which this charge is stable for some Fermi levels. That leaves out states whose carrier spreads into the host's bands. Such a search misses a lower form in about 4% of cases. r²SCAN relaxed that start, and moved the light atom (Si#1) by ±0.02 Å along three axes. The other force constants began as the perfect supercell's in r²SCAN, with guessed springs for new bonds. Those that a local mode needs were then calculated, by further moves along it, until at least 95% of it lay along calculated moves. That analysis is by our own code. To compare methods, r²SCAN, the screened hybrid HSE06 and the GGAs PBEsol and RPBE were each set to relax the defect in a cell of 64 sites with one k-point, and to move one light atom there along its stiffest axis. All keep that one lattice. Each method's own would change its values. There is no dispersion term, spin–orbit coupling, temperature or zero-point expansion of the lattice.", "lab_check": "For modes of heavier atoms, r²SCAN passed a check against 45 measured lines in semiconductors, with none in an oxide. It found no mode for one. Its harmonic values of the rest were 2.0% off on average and 9% at worst, and its changes between defects in one host were 8% off, with the right sign in 269 of the 270 that were over 3%. HSE06 was about 2% off, and PBEsol and RPBE 3 to 4% too low. Over both H and heavier atoms, 45 isotope shifts were 4.6% off. Most of the measured lines were read in abstracts, reviews and tables, and no mode in a gap of the host's bands was among them.", "known_error": "In four defects in silicon, a 2×2×2 k-mesh changed the local modes in this cell by at most 1.3%. But it changed the two of H beside Pt by 6% and 25%, and H beside Ag didn't converge on it, so a defect with a deep level and a soft bond can be much further off. Harder PAW files at 950 eV changed 115 defects' modes by 0.5% on average and 7% at most. Moving every atom changed three defects' by at most 0.2%. A mode near a band's edge can count as local in one cell and not in another, and one can be missed if it's weakly localised, above all in a gap, or if it lies mostly on a displaced neighbour. Under 1,000 cm⁻¹ HSE06's values, which come from its forces, are now and then rough. ", "definitions": "A local mode here lies outside the perfect crystal's phonon bands (over 1% above their top, or in a gap and 2.5% clear of them), and has at least 30% of its kinetic energy on the light atoms and their neighbours. The defect's other atoms may have modes of their own, which are given apart, and only where they were calculated and lie over 2% above the bands. The point group is that of the atoms within about 3 Å of the defect, to 0.05 Å. Modes that it makes degenerate are given as one, at their mean, since the cell's shape and its k-points can split them, and can lower the point group too. Wavenumbers are harmonic unless they're called anharmonic, and are for each element's commonest isotope. Whether a mode shows in infrared absorption or Raman scattering isn't calculated. A light atom's force constants and own wavenumbers are with every other atom held, along its three principal axes, and aren't lines of a spectrum. Its quartiles are those of the wavenumbers among which its kinetic energy along that axis is shared once all atoms move. Inside the host's bands these are rough, since they rest mostly on the perfect crystal's force constants, and are no sharp lines. A small v is a vacancy.", "notes": ["The partly guessed force constants suggest a further mode above the host's bands, on the defect's other atoms. It wasn't calculated, and may be false."], "structure_in_r²SCAN": {"shape": "One Si lies between the sites, with 3 Si at 2.28 to 2.34 Å and 1 Bi at 2.52 Å. One Bi lies between the sites, with 7 Si at 2.52 to 3.25 Å. One Si lies between the sites, with 4 Si at 2.27 to 2.46 Å and 1 Bi at 3.06 Å. A 4-fold site of Si is empty, 1.30 Å from the Si, 1.43 Å from the Bi and 3.65 Å from the Si. A 4-fold site of Si is empty, 2.66 Å from the Si, 1.72 Å from the Bi and 1.36 Å from the Si. The two empty sites are 2.36 Å apart. Of the host's other atoms, these have drawn apart: Si–Si from 2.36 to 3.43 Å.", "point_group": "Cs", "atoms_Å": {"Si#1": "0.000 0.000 0.000", "Si#2": "-0.128 -0.128 2.262", "Si#3": "1.699 1.699 0.011", "Si#4": "0.509 -2.155 -1.062", "Si#5": "-2.155 0.511 -1.064", "Bi#6": "-2.163 -2.156 0.234", "Si#7": "-1.752 -1.754 2.688"}, "largest_force_left_eV/Å": 0.01}, "electrons_in_r²SCAN": {"net_spin_μB": 0, "least_gap_within_one_spin_at_the_k_point_eV": 0.41, "energies_of_other_net_spins_above_it_unrelaxed_with_64_sites_and_one_k_point_eV": {"2 μB": 0.4}}, "top_of_the_host's_phonon_bands_in_r²SCAN": "519 cm⁻¹, from the force constants of a perfect cell of 216 sites.", "local_modes": "In r²SCAN none was found about Si#1, whose motion is shared among the host's own modes, or only weakly localised.", "light_atoms_in_r²SCAN": [{"atom": "Si#1", "neighbours_Å": {"Si#2": 2.27, "Si#3": 2.403, "Si#4": 2.456, "Si#5": 2.457, "Bi#6": 3.063}, "principal_axes": [{"axis": "-0.10 -0.10 0.99", "force_constant_eV/Å²": 15.3, "own_wavenumber_cm⁻¹": 386, "quartiles_cm⁻¹": [190, 370, 510]}, {"axis": "0.70 0.70 0.14", "force_constant_eV/Å²": 10.5, "own_wavenumber_cm⁻¹": 320, "quartiles_cm⁻¹": [210, 330, 380]}, {"axis": "0.71 -0.71 0.00", "force_constant_eV/Å²": 7.7, "own_wavenumber_cm⁻¹": 274, "quartiles_cm⁻¹": [180, 230, 330]}]}], "own_wavenumber_of_Si#1_along_its_stiffest_axis": {"by_method_with_64_sites_and_one_k_point_cm⁻¹": {"r²SCAN": 387, "HSE06": 390, "PBEsol": 360, "RPBE": 368}, "methods'_range_as_%_of_their_mean": 7.9}, "bonds_by_method_with_64_sites_and_one_k_point_Å": {"Si#1–Si#2": {"r²SCAN": 2.252, "HSE06": 2.255, "PBEsol": 2.269, "RPBE": 2.266}}, "host_crystal": {"primitive_cell_Å": ["0.0000 2.7221 -2.7221", "-2.7221 -2.7221 0.0000", "0.0000 2.7221 2.7221"], "supercell_matrices": {"216 sites": [[-3, -6, -3], [-3, 0, 3], [-3, 0, -3]], "64 sites": [[-2, -4, -2], [-2, 0, 2], [-2, 0, -2]]}}, "run_times": ["r²SCAN relaxation, force constants and local modes, in VASP, in the main cell (217 atoms): 1,595 s on 32 vCPUs (AMD EPYC).", "r²SCAN relaxation and displacements, in VASP, in the small cell (65 atoms): 310 s on 16 vCPUs (AMD EPYC).", "HSE06 relaxation and displacements, in VASP, in the small cell (65 atoms): 514 s on 16 vCPUs (AMD EPYC).", "PBEsol relaxation and displacements, in VASP, in the small cell (65 atoms): 139 s on 16 vCPUs (AMD EPYC).", "RPBE relaxation and displacements, in VASP, in the small cell (65 atoms): 146 s on 16 vCPUs (AMD EPYC).", "r²SCAN single point at another spin, in VASP, in the small cell (65 atoms): 51 s on 16 vCPUs (Intel Xeon)."]}